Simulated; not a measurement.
{"series": "The head-to-tail 90° wall on (011), a twin that exchanges b and c, by the operation (a,c,b), moving so that each oxygen stays within its own tetrahedron of cations, with Gd in place of a cation, with a charge of −1, at (0, 0, 0) of the non-polar parent's cell, in a supercell of 264 sites", "what_changes": "the crystal", "about": "These values are gathered from the members' own records, and the series may have further members that aren't given here. A pair of members is compared in the methods that have both. The methods disagree on it if two put it in opposite orders, each by more than any stated margin, and it's otherwise too close to tell if one is within that margin. Signs are counted likewise. A percentage is null where the mean size is within the margin. Agreement between methods doesn't show that they're right.", "quantities": [{"quantity": "the defect's binding energy to the wall, in eV", "methods_and_checks": ["Plane-wave PAW DFT at 0 K in the DFT code. The structures are r²SCAN+rVV10's, and the other methods are single points on those, scaled to their own lattices. No measured binding energy was found. In cells of 1.5 to 2.25 times the area, those of 54 cases in wurtzites changed on average by 7% of their mean size (one more took another form), three in PbTiO₃ by 27% and nine in HfO₂ by 23%."], "members": [{"member": "HfO₂", "note": "The potential steps by 0.10 V at the wall, and the periodic cell distorts that, which can move this charged defect's energies by about 0.05 eV. From 1 of its places all or part of the flat wall leant or moved, as it relaxed or in the search for lower forms.", "r²SCAN+rVV10": 0.049, "r²SCAN": 0.038, "PBEsol": 0.037, "LDA": 0.048, "HSE06": 0.039}, {"member": "Hf₀.₅Zr₀.₅O₂ (ordered, in planes that alternate along a)", "note": "The potential steps by 0.17 V at the wall, and the periodic cell distorts that, which can move this charged defect's energies by about 0.08 eV. At 1 of its places the flat wall was no minimum, and all or part of it moved with no barrier. The lowest place is at an end of the range, so a deeper one may lie beyond it.", "r²SCAN+rVV10": 0.079, "r²SCAN": 0.068, "PBEsol": 0.066, "LDA": 0.08, "HSE06": 0.067}], "agreement": {"margin": 0.02, "all methods": {"on_each_member's_sign": {"agree": 2, "disagree": 0}, "on_each_pair's_order": {"agree": 1, "disagree": 0}}, "r²SCAN against r²SCAN+rVV10": {"on_each_member's_sign": {"agree": 2, "disagree": 0}, "on_each_pair's_order": {"agree": 1, "disagree": 0}, "mean_difference": -0.011, "mean_absolute_difference_as_percent_of_the_mean_size": 17.2, "mean_absolute_difference_in_changes_between_members_as_percent_of_their_mean_size": 0.0}, "PBEsol against r²SCAN+rVV10": {"on_each_member's_sign": {"agree": 2, "disagree": 0}, "on_each_pair's_order": {"agree": 1, "disagree": 0}, "mean_difference": -0.0125, "mean_absolute_difference_as_percent_of_the_mean_size": 19.5, "mean_absolute_difference_in_changes_between_members_as_percent_of_their_mean_size": 3.3}, "LDA against r²SCAN+rVV10": {"on_each_member's_sign": {"agree": 2, "disagree": 0}, "on_each_pair's_order": {"agree": 1, "disagree": 0}, "mean_difference": 0.0, "mean_absolute_difference_as_percent_of_the_mean_size": 1.6, "mean_absolute_difference_in_changes_between_members_as_percent_of_their_mean_size": 6.7}, "HSE06 against r²SCAN+rVV10": {"on_each_member's_sign": {"agree": 2, "disagree": 0}, "on_each_pair's_order": {"agree": 1, "disagree": 0}, "mean_difference": -0.011, "mean_absolute_difference_as_percent_of_the_mean_size": 17.2, "mean_absolute_difference_in_changes_between_members_as_percent_of_their_mean_size": 6.7}}}, {"quantity": "the highest climb to pass the defect, in the harder direction, less the clean wall's barrier, in eV", "methods_and_checks": ["Plane-wave PAW DFT at 0 K in the DFT code. The structures are r²SCAN+rVV10's, and the other methods are single points on those, scaled to their own lattices. These barriers are for a periodic cell, and none has been checked against a measurement. In AlN eight defects' effects on one changed by 100% of their mean size, on average, in a cell of twice the area."], "members": [{"member": "HfO₂", "note": "The potential steps by 0.10 V at the wall, and the periodic cell distorts that, which can move this charged defect's energies by about 0.05 eV. From 1 of its places all or part of the flat wall leant or moved, as it relaxed or in the search for lower forms.", "r²SCAN+rVV10": 0.259, "r²SCAN": 0.225, "PBEsol": 0.22, "LDA": 0.251, "HSE06": 0.218}, {"member": "Hf₀.₅Zr₀.₅O₂ (ordered, in planes that alternate along a)", "note": "The potential steps by 0.17 V at the wall, and the periodic cell distorts that, which can move this charged defect's energies by about 0.08 eV. At 1 of its places the flat wall was no minimum, and all or part of it moved with no barrier. The lowest place is at an end of the range, so a deeper one may lie beyond it.", "r²SCAN+rVV10": 0.292, "r²SCAN": 0.262, "PBEsol": 0.26, "LDA": 0.288, "HSE06": 0.26}], "agreement": {"margin": 0.02, "all methods": {"on_each_member's_sign": {"agree": 2, "disagree": 0}, "on_each_pair's_order": {"agree": 1, "disagree": 0}}, "r²SCAN against r²SCAN+rVV10": {"on_each_member's_sign": {"agree": 2, "disagree": 0}, "on_each_pair's_order": {"agree": 1, "disagree": 0}, "mean_difference": -0.032, "mean_absolute_difference_as_percent_of_the_mean_size": 11.6, "mean_absolute_difference_in_changes_between_members_as_percent_of_their_mean_size": 12.1}, "PBEsol against r²SCAN+rVV10": {"on_each_member's_sign": {"agree": 2, "disagree": 0}, "on_each_pair's_order": {"agree": 1, "disagree": 0}, "mean_difference": -0.0355, "mean_absolute_difference_as_percent_of_the_mean_size": 12.9, "mean_absolute_difference_in_changes_between_members_as_percent_of_their_mean_size": 21.2}, "LDA against r²SCAN+rVV10": {"on_each_member's_sign": {"agree": 2, "disagree": 0}, "on_each_pair's_order": {"agree": 1, "disagree": 0}, "mean_difference": -0.006, "mean_absolute_difference_as_percent_of_the_mean_size": 2.2, "mean_absolute_difference_in_changes_between_members_as_percent_of_their_mean_size": 12.1}, "HSE06 against r²SCAN+rVV10": {"on_each_member's_sign": {"agree": 2, "disagree": 0}, "on_each_pair's_order": {"agree": 1, "disagree": 0}, "mean_difference": -0.0365, "mean_absolute_difference_as_percent_of_the_mean_size": 13.2, "mean_absolute_difference_in_changes_between_members_as_percent_of_their_mean_size": 27.3}}}]}